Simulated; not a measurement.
{"formula": "Ta7Ir", "space_group": "Pm-3", "property": "Bader charges", "method": {"name": "r²SCAN, with Bader's analysis of the density", "program": "our DFT code", "known_error": "In our tests on over 100 crystals, our DFT code's and VASP's mean charges of an element differed by 0.01 e in the median, and by about 0.3 e at most, in perchlorates, where our DFT code's match a calculation with all the electrons."}, "notes": ["Sites are numbered by element in the order of the structure's list, and are given only where an element's atoms differ by 0.05 e or more.", "A Bader charge is not an oxidation state: in a salt it's usually smaller, and in an alloy it also counts how the atoms share the space.", "Our own script averages the atoms' charges, and gives any maximum of the density on a bond between two like atoms of a non-metal or metalloid to those atoms.", "Electrons between the atoms, as in an electride, count as an atom's unless the density has a maximum there.", "The values leave out spin–orbit coupling."], "values": {"mean_charges_e": {"Ta": 0.33, "Ir": -2.28}, "charges_of_unlike_sites_e": {"Ta1": -0.32, "Ta2": 0.43}, "mean_basin_volumes_Å3": {"Ta": 16.8, "Ir": 23.8}}, "structure": {"cell": {"a": 5.206}, "sites": [["Ta", "1a", 0, 0, 0], ["Ta", "6f", 0.2525, 0, 0.5], ["Ir", "1b", 0.5, 0.5, 0.5]], "relaxed_in": "r²SCAN", "starting_structure": "a guess, made by putting other elements into another crystal's structure, and relaxing or resizing it with learned potentials"}, "ground_state": {"method": "r²SCAN", "program": "our DFT code", "energy_above_hull_meV_per_atom": 11, "magnetic_order": "none"}, "run_times": {"this_property": ["Our DFT code, r²SCAN single point with Bader charges (8 atoms, 686 k-points): 48 s on 4 vCPUs (AMD EPYC)."]}}